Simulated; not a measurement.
{"formula": "Ga2GeO4F2", "space_group": "Pnma", "property": "lattice thermal conductivity", "of": {"temperature_K": 300}, "method": {"name": "the phonons' Boltzmann equation with three-phonon, four-phonon and isotope scattering, and wave-like tunnelling between branches, on forces from r²SCAN", "program": "The DFT code, phono3py 4.13 and FourPhonon 1.3, with our own scripts for the force constants", "known_error": "In our test of r²SCAN near 300 K on 44 crystals that are bonded in three dimensions, it lay typically 13% above single crystals' measured values and 50% above polycrystals', and one in ten was off by a factor of 2."}, "notes": ["The conductivity is a mean over directions, for the perfect lattice as it is at 0 K, whether or not that survives to this temperature.", "The force constants were fitted to the forces in 40 randomly displaced supercells, with Born charges found by perturbation theory with r²SCAN.", "The strongest bonds set the cubic forces' share, which says little of a loosely held atom.", "The carriers' medians are weighted by the heat that each mode carries, and that of the free path needn't be the product of the other two. These medians follow whichever modes still carry the heat, so more scattering can raise them.", "Branches are counted from the lowest at each wavevector.", "The phonons' mesh has 175 wavevectors, and a listed mode's share of the heat is that of all its equivalent wavevectors together. The modes nearest Γ also stand for the longer waves that the mesh misses, so their shares, and those of the lowest frequencies, depend on the mesh.", "Tunnelling between branches is in the conductivity, and is left out of the shares of the heat and of the medians.", "The crystal is taken as perfectly ordered, and any mixing of its elements on one kind of site, as in a solid solution, would usually lower the conductivity, and greatly if their masses differ widely.", "Wavevectors q are in the reciprocal axes of the conventional cell.", "The remaining notes are on the crystal's structure and ground state.", "The gap in r²SCAN is typically 20 to 30% too narrow, by our tests."], "structure": {"cell": {"a": 9.227, "b": 8.778, "c": 4.855}, "sites": [["Ga", "8d", 0.1292, 0.0833, 0.0976], ["Ge", "4c", 0.4383, 0.25, 0.898], ["O", "4c", 0.0289, 0.25, 0.2835], ["O", "4c", 0.2493, 0.25, 0.9553], ["O", "8d", 0.0084, 0.5866, 0.2131], ["F", "8d", 0.25, 0.5611, 0.9136]], "relaxed_in": "r²SCAN", "starting_structure": "a guess, made by putting other elements into another crystal's structure, and relaxing or resizing it with learned potentials"}, "values": {"conductivity_W_per_m_K": 12, "conductivity_by_axis_W_per_m_K": {"a": 13, "b": 12, "c": 12}, "isotopically_pure_conductivity_W_per_m_K": 12, "conductivity_in_100_nm_grains_W_per_m_K": 6.2, "conductivity_by_axis_within_one_100_nm_grain_W_per_m_K": {"a": 6.1, "b": 6.2, "c": 6.3}, "frequency_below_which_heat_is_carried_in_100_nm_grains_cm-1": {"50%": 84, "90%": 226}, "percent_of_heat_by_the_lowest_three_branches_in_100_nm_grains": 62, "lattice_thermal_diffusivity_mm2_per_s": 4.4, "isochoric_heat_capacity_MJ_per_m3_K": 2.81, "heat_carriers": {"median_free_path_nm": 110, "median_speed_km_per_s": 3.6, "median_lifetime_ps": 26, "percent_of_heat_capacity_that_carries_half_the_heat": 0.51}, "frequency_below_which_heat_is_carried_cm-1": {"50%": 63, "90%": 135}, "percent_of_heat_by_frequency_cm-1": {"0 to 50": 38, "50 to 75": 23, "75 to 100": 20, "100 to 125": 9, "125 to 150": 2, "150 to 175": 1, "175 to 200": 2, "200 to 225": 1, "over 225": 5}, "percent_of_heat_by_branch": {"1": 30, "2": 24, "3": 25, "4": 4, "5": 4, "6": 1, "7 to 108": 12}, "modes_that_carry_the_most_heat": [{"branch": 3, "at": "q = (1/5, 0, 0)", "equivalent_wavevectors": 2, "frequency_cm-1": 49, "speed_km_per_s": 6.6, "lifetime_ps": 72, "percent_of_heat": 5.0}, {"branch": 1, "at": "q = (1/5, 1/5, 0)", "equivalent_wavevectors": 4, "frequency_cm-1": 41, "speed_km_per_s": 3.7, "lifetime_ps": 85, "percent_of_heat": 3.5}, {"branch": 3, "at": "q = (0, 0, 1/7)", "equivalent_wavevectors": 2, "frequency_cm-1": 58, "speed_km_per_s": 5.6, "lifetime_ps": 45, "percent_of_heat": 3.3}, {"branch": 3, "at": "q = (1/5, 1/5, 0)", "equivalent_wavevectors": 4, "frequency_cm-1": 67, "speed_km_per_s": 6.1, "lifetime_ps": 28, "percent_of_heat": 3.1}, {"branch": 3, "at": "q = (0, 1/5, 0)", "equivalent_wavevectors": 2, "frequency_cm-1": 49, "speed_km_per_s": 6.2, "lifetime_ps": 46, "percent_of_heat": 3.0}, {"branch": 1, "at": "q = (1/5, 0, 1/7)", "equivalent_wavevectors": 4, "frequency_cm-1": 39, "speed_km_per_s": 3.2, "lifetime_ps": 77, "percent_of_heat": 2.7}, {"branch": 1, "at": "q = (1/5, 1/5, 1/7)", "equivalent_wavevectors": 8, "frequency_cm-1": 46, "speed_km_per_s": 3.2, "lifetime_ps": 45, "percent_of_heat": 2.7}, {"branch": 2, "at": "q = (1/5, 1/5, 1/7)", "equivalent_wavevectors": 8, "frequency_cm-1": 56, "speed_km_per_s": 3.7, "lifetime_ps": 31, "percent_of_heat": 2.6}], "heat_capacity_weighted_anharmonic_linewidth_percent_of_frequency": 1.3, "cubic_forces_at_classical_thermal_displacements_percent_of_harmonic": 14, "four_phonon_percent_of_heat_carrying_phonons_scattering": 4, "tunnelling_percent_of_conductivity": 4}, "ground_state": {"method": "r²SCAN", "program": "dft", "energy_above_hull_meV_per_atom": 0, "magnetic_order": "none"}, "notes_on_the_results": {"notes": ["The conductivity would be 4% higher without four-phonon scattering, and unchanged in the relaxation-time approximation.", "Our own correction for the longest sound waves, which phono3py's mesh samples poorly, gives 18% of the conductivity.", "The grains' walls are taken to scatter every phonon. The conductivity in grains includes 0.54 W/(m K) of tunnelling, which was calculated again with the walls' scattering added to the modes' widths. The values by axis within one grain include tunnelling.", "Tunnelling isn't calculated again for the mean values without four-phonon scattering and with one isotope of each element, but is held at 0.54 W/(m K).", "By the fitted force constants, the lowest optical mode at Γ is 110 cm⁻¹, moving the atoms mostly along c, with 54% of its kinetic energy on F and 34% on Ga; and the lowest mode of the waves that double the cell, at q = (1/2, 0, 0), is 64 cm⁻¹, moving the atoms mostly along b, with 47% of its kinetic energy on Ga, 22% on Ge, 19% on O and 11% on F. A mode can be low because its atoms are heavy, so these shares needn't show which atom is held most loosely.", "A separate calculation of its harmonic spectrum, by frozen waves, found no imaginary mode at its own wavevectors."]}, "run_times": {"this_property": ["Drawing of randomly displaced supercells: 2 s on 4 vCPUs (AMD EPYC).", "r²SCAN single point, 44 runs: from 8 s (108 atoms, 4 k-points) to 32 s (180 atoms, 4 k-points) on 16 vCPUs (AMD EPYC), summing to 13 min.", "r²SCAN DFPT permittivity and Born charges with their ground state (36 atoms, 24 k-points, further k-points of its own for the field's response): 31 s on 16 vCPUs (AMD EPYC).", "phono3py and FourPhonon, phonon Boltzmann transport with three-phonon scattering and randomly sampled four-phonon processes, after a fit of force constants to given forces (36 atoms, 175 three-phonon q-points): 7.0 min on 16 vCPUs (AMD EPYC).", "Together these used 5.6 vCPU-hours."]}}